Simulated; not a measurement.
{"material": "P-3m1 ZrS₂(0001) on P-3m1 SnSe₂(0001)", "family": "junctions of semiconductors and insulators", "design": {"substrate": "SnSe2", "film": "ZrS2", "fit": 1}, "method": "One abrupt interface between two stoichiometric slabs in vacuum, at 0 K, with the film strained to the substrate. Indices are on the axes of each space group's standard setting. Each crystal was relaxed beforehand in r²SCAN+rVV10 in VASP. The learned potential PET-MAD ranked its faces and endings, and with D3 chose the arrangement, and but for magnetic metals and some other magnets set the film's thinning and inner displacements and each slab's far face, which DFT holds as they are. r²SCAN+rVV10 in our DFT code (PAW, 480 eV, dipole correction) relaxed up to 6 Å on each side of the interface, and the same atoms of each slab alone, for up to three pairs of endings. The values are those of the pair with the highest work of separation less the cost of its two cuts, which is the potential's less what the bare slabs gain in DFT. Band edges are those of the unstrained bulk crystals in HSE06, plus any spin–orbit shift from r²SCAN in VASP, lined up by the atoms' potentials in each slab's middle, and followed to the interface along any field there.", "check_against_measurements": {"summary": "The valence offsets were compared with published measurements on 103 pairs, whatever face was measured, and the conduction offsets on 40, many of them derived from measured gaps. They were 0.91 and 0.93 eV off (root mean square). Half of the valence offsets were within 0.38 eV, but 19 missed by over 1 eV, and the worst by 3.9 eV. Sorted afterwards, those with a face that is said to be made neutral by a partly filled plane, or with a warning of a field, did no better than predicting no change, and those with a gap of over 6 eV were about 1.2 eV off. The work and the dipole are unchecked. About a fifth of the library was added after this comparison: most of its magnets, ordered alloys and semimetals, every crystal of over 24 atoms, and those with Pr, Nd or a noble gas.", "properties": {"valence offset": {"bar": "missed, with a mean error in a change of 0.92 eV, against a bar of 0.35 and 1.76 for predicting no change", "least_change_taken_as_resolved": "0.95 eV"}, "conduction offset": {"bar": "missed, with a mean error in a change of 0.70 eV, against a bar of 0.35 and 1.42 for predicting no change", "least_change_taken_as_resolved": "0.95 eV"}}}, "warnings": ["Nothing tests how far the two crystals would react in time, or whether this interface could be grown. Other faces, endings or oxygen contents can give very different values."], "substrate": {"formula": "SnSe2", "space_group": "P-3m1", "lattice_lengths_A": [3.835, 3.835, 6.22], "face": "(0001)", "cells_in_the_ending": 1, "outer_planes_before_relaxing": "Se, Sn at 1.6 Å", "on_the_relaxed_bare_face": "each element's outermost atom lies at a depth of 0.0 Å for Se and 1.6 Å for Sn", "hse06_gap_eV": 1.27, "r2scan_rvv10_gap_without_spin_orbit_coupling_eV": 0.89, "spin_orbit_coupling_included": true, "bare_ionisation_energy_eV": 6.45, "bare_electron_affinity_eV": 5.18}, "film": {"formula": "ZrS2", "space_group": "P-3m1", "lattice_lengths_A": [3.678, 3.678, 5.856], "face": "(0001)", "cells_in_the_ending": 1, "outer_planes_before_relaxing": "S, Zr at 1.4 Å, S at 2.9 Å", "on_the_relaxed_bare_face": "each element's outermost atom lies at a depth of 0.0 Å for S and 1.4 Å for Zr", "note": "The lattice lengths are the unstrained crystal's, and the bare levels the strained film's.", "hse06_gap_eV": 1.67, "r2scan_rvv10_gap_without_spin_orbit_coupling_eV": 1.17, "spin_orbit_coupling_included": true, "bare_ionisation_energy_eV": 6.98, "bare_electron_affinity_eV": 5.31}, "fit": "1 cell of ZrS₂(0001) on 1 of SnSe₂(0001), with [1-210] along [11-20], in 12.7 Å² and 24 atoms; the film is strained by +4.3% and +4.3% in the plane and −2.4% along its normal", "values": {"valence_offset_eV": -0.57, "conduction_offset_eV": -0.17, "work_of_separation_J_per_m2": 0.29, "shortest_distance_across_A": 3.72, "interface_dipole_eV": -0.04, "alignment": "staggered (type II), with the lower conduction edge in ZrS₂ and the higher valence edge in SnSe₂"}, "standard_errors": {}, "definitions": {"valence_offset_eV": "The film's valence edge less the substrate's.", "conduction_offset_eV": "The film's conduction edge less the substrate's.", "work_of_separation_J_per_m2": "The energy to part the interface into two relaxed slabs, with the film still strained.", "shortest_distance_across_A": "The shortest distance between an atom of the substrate and one of the film.", "interface_dipole_eV": "How far joining raises the film's levels against the substrate's, from where a common vacuum level puts them."}, "search": ["the learned potential PET-MAD, with D3's dispersion, relaxed 32 placings, and has a work of separation of 0.30 J/m² for this one", "SnSe₂ ends, before relaxing and in one cell of its face, in Se, Sn at 1.6 Å", "ZrS₂ ends, before relaxing and in one cell of its face, in S, Zr at 1.4 Å, S at 2.9 Å"], "other_endings": [], "bonding": "shortest distance across 3.72 Å (S–Se, the film's atom first); contacts within 1.17 times their covalent radii and 0.7 Å of both atoms' shortest: none", "structure": {"cell_A": [[3.834, 0.0, 0.0], [-1.917, 3.321, 0.0], [0.0, 0.0, 57.6]], "symbols": "Se Sn Se Se Sn Se Se Sn Se Se Sn Se S Zr S S Zr S S Zr S S Zr S", "substrate_atoms": 12, "positions_from_the_learned_potential_A": [[1.92, 1.11, 6.54], [0.01, 0.0, 8.11], [0.0, 2.22, 9.68], [1.92, 1.11, 12.72], [0.0, 0.0, 14.29], [0.0, 2.21, 15.87], [1.92, 1.11, 18.94], [0.0, 0.0, 20.51], [0.0, 2.21, 22.09], [1.91, 1.11, 25.11], [3.83, 0.0, 26.68], [-0.01, 2.22, 28.25], [-0.02, 2.24, 51.06], [3.82, 0.02, 49.69], [1.89, 1.13, 48.33], [-0.03, 2.25, 45.38], [3.8, 0.03, 44.01], [1.89, 1.14, 42.63], [-0.03, 2.25, 39.66], [3.8, 0.03, 38.29], [1.89, 1.14, 36.92], [-0.03, 2.23, 33.97], [3.81, 0.01, 32.61], [1.89, 1.12, 31.24]], "relaxed_positions_A": [[1.92, 1.11, 6.54], [0.01, 0.0, 8.11], [0.0, 2.22, 9.68], [1.92, 1.11, 12.72], [0.0, 0.0, 14.29], [0.0, 2.21, 15.87], [1.92, 1.11, 18.94], [0.0, 0.0, 20.51], [0.0, 2.21, 22.09], [1.91, 1.11, 25.11], [3.82, 0.01, 26.68], [-0.01, 2.22, 28.25], [-0.02, 2.24, 51.1], [3.82, 0.02, 49.73], [1.89, 1.13, 48.36], [-0.03, 2.24, 45.41], [3.81, 0.03, 44.04], [1.89, 1.13, 42.67], [-0.03, 2.24, 39.7], [3.81, 0.03, 38.33], [1.89, 1.13, 36.95], [-0.02, 2.23, 33.98], [3.81, 0.02, 32.62], [1.9, 1.12, 31.25]], "largest_force_eV_per_A": 0.01}, "notes_on_the_results": {"warnings": ["In the slab of ZrS₂, the elements' potentials have shifted from the bulk's by amounts that differ by 0.40 eV, and their mean places its edges."]}, "run_times": ["structure search with the learned potential PET-MAD and D3 (24 atoms): 75 s on 16 vCPUs (AMD EPYC).", "r²SCAN+rVV10 potentials and edges of a bulk crystal in our DFT code, 2 runs (3 atoms): 5 to 11 s each on 16 vCPUs (Intel Xeon).", "HSE06 band edges of a bulk crystal in our DFT code, 2 runs (3 atoms): 6 to 8 s each on 16 vCPUs (AMD EPYC).", "r²SCAN+rVV10 relaxation of a slab in our DFT code, 3 runs (12 to 24 atoms): 15 to 80 s each on 16 vCPUs (AMD EPYC, Intel Xeon).", "r²SCAN+rVV10 single point of a slab in our DFT code, 3 runs (12 to 24 atoms): 11 to 77 s each on 16 vCPUs (AMD EPYC)."]}